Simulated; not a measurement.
{"subject": "a clean grain boundary", "material": "CoSi2 (fluorite)", "boundary": "Σ17 (410)[001] symmetric tilt boundary", "method": "Plane-wave PAW DFT in our DFT code, at 0 K, without vibrations or spin–orbit coupling. The cell is a periodic bicrystal of 228 atoms, with two equivalent boundaries about 12 Å apart. r²SCAN relaxed its atoms (to 0.01 eV/Å, from a shaken start in place of the program's test for saddles) and its third vector, with the other two held at r²SCAN's bulk lattice. The boundary's energy is the bicrystal's excess over the perfect crystal, on the same k-points in the plane. The work of separation is the energy to part one boundary into two faces in the same repeat, so it has no plastic work and no larger reconstruction. The faces are as the cut leaves them, and may keep part of the boundary. r²SCAN relaxed the faces on a coarser mesh, and their energy is on the bicrystal's. The values in PBEsol and RPBE are single points on r²SCAN's structures, scaled evenly to each method's own bulk volume. The bicrystal's mesh has 28 k-points, a Gaussian smearing of 0.15 eV is extrapolated to none, and the smooth cutoff's middle is 510 eV in r²SCAN, 450 eV in PBEsol and 450 eV in RPBE. The search for lower electronic states was on for these energies.", "search": "Potentials only proposed the structures. 3,217 trials, many with annealing, varied the grains' slide and the boundary's number of atoms, in repeats of up to 2 coincidence cells, at the crystal's own composition. Most ran on the learned potential NEP89, and the learned potential PET-MAD ranked the best. The first two searches, which were independent, ended on the same energy. r²SCAN relaxed 6 candidates, and this is the lowest that ended soundly, or the simplest within 0.003 J/m² plus 0.7% of it. The cut is the weakest that the potential found among 150 flat and wavy ones, with the two weakest compared in r²SCAN.", "lab_check": "Our energies of conducting compounds' boundaries have no lab check, as we found no usable measurement.", "our_tests": "These are of samples from all our crystals. Of 62 boundaries searched again, about three times as long and from other seeds, 4 fell by 3 to 5% in energy and no other by over 1%. In 30, grains 1.7 times as thick changed the energy by 1.3% on average (at most 6.5%), and the excess volume by 0.03 Å (10% of its mean). Relaxing 13 again, with no symmetry and the program's own tolerances and test for saddles, left 12 within 0.5%, while one grain of the other transformed. On six, VASP's r²SCAN was within 3% of our DFT code's in the work of separation, and in the energy within 4%, or 0.003 J/m² for a twin of 0.02.", "doubts": ["Its work of separation is an upper bound, as a larger repeat or a further search may find a weaker cut.", "Some of these results are doubtful; see the notes after them."], "geometry": {"relation": "The upper grain is the lower one turned by 180° about the boundary's normal.", "disorientation_deg": 28.1, "lower_grain's_directions": {"x": "[001]", "y": "[1-40]"}, "r²SCAN_lattice_constants_A": [5.316, 5.316, 5.316], "in_series": ["symmetric tilt about [001], at 28.1° (the tilt angle, which is 0° on (100))"]}, "boundary_energy_J_m2": {"r²SCAN": 1.229, "PBEsol": 1.146, "RPBE": 1.016}, "work_of_separation_J_m2": {"r²SCAN": 3.36, "PBEsol": 3.59, "RPBE": 2.68}, "agreement": "The methods agree on the sign of the boundary's energy, and span 17% of r²SCAN's value. The methods agree on the sign of the work of separation, and span 27% of r²SCAN's value.", "r²SCAN_form": {"about": "A bond joins unlike atoms within 2.88 Å, so any between like atoms go uncounted. An atom is disturbed if its nearest shells, of twelve or more atoms, lie, as a root mean square, over a tenth of the shortest bond from their places in either grain. A hole's radius is the distance from its middle to the nearest nucleus. Counts are for one boundary.", "excess_volume_A3_per_A2": 0.21, "repeat_in_coincidence_cells": 2, "repeat's_area_A2": 116.5, "the_boundary's_plane_is": "no mirror or glide plane", "disturbed_atoms_per_nm2": 48.9, "net_bonds_missing_per_nm2": 4.3, "bonds_cut_in_separation_per_nm2": 23.2, "shortest_distances_A": {"bicrystal": {"Co–Co": 2.55, "Co–Si": 2.21, "Si–Si": 2.36}, "bulk": {"Co–Co": 3.76, "Co–Si": 2.3, "Si–Si": 2.66}}, "roomiest_hole's_radius_A": {"bicrystal": 2.37, "bulk": 2.3}}, "r²SCAN_sites": {"about": "The 12 most disturbed of the boundary's unlike sites, and then the bulk's.", "columns": ["element", "height_over_the_boundary_A", "in_each_repeat", "bonds", "shortest_bond_A", "mean_bond_A", "voronoi_volume_A3", "bader_charge_e"], "rows": [["Co", 0.35, 1, 8, 2.31, 2.36, 10.6, -0.53], ["Co", 0.35, 1, 8, 2.3, 2.36, 10.6, -0.54], ["Si", -0.93, 1, 4, 2.35, 2.38, 14.3, 0.32], ["Si", -0.93, 1, 5, 2.35, 2.48, 14.3, 0.32], ["Si", 0.2, 1, 4, 2.26, 2.27, 12.7, 0.45], ["Co", 0.11, 1, 8, 2.35, 2.4, 11.0, -0.55], ["Si", 0.2, 1, 4, 2.25, 2.26, 12.6, 0.46], ["Si", 0.16, 1, 4, 2.36, 2.4, 15.1, 0.36], ["Si", 0.12, 1, 4, 2.35, 2.41, 15.0, 0.34], ["Si", -1.02, 1, 4, 2.23, 2.29, 13.6, 0.37], ["Si", -1.03, 1, 4, 2.21, 2.28, 13.5, 0.42], ["Si", 0.11, 1, 3, 2.23, 2.26, 13.8, 0.35], ["Co", "bulk", null, 8, 2.3, 2.3, 10.6, -1.16], ["Si", "bulk", null, 4, 2.3, 2.3, 13.5, 0.58]]}, "r²SCAN_other_forms": [{"repeat_in_coincidence_cells": 1, "boundary_energy_J_m2": 1.257, "excess_volume_A3_per_A2": 0.23}, {"repeat_in_coincidence_cells": 2, "boundary_energy_J_m2": 1.265, "excess_volume_A3_per_A2": 0.14}], "r²SCAN_structure": {"about": "The relaxed bicrystal, in Cartesian Å. One boundary lies at z = 12.46, and the other at about 0.", "cell": [[10.631, 0.0, 0.0], [-2.658, 10.958, 0.0], [0.0, 0.0, 24.921]], "atoms": ["Si 8.00 4.07 0.11", "Si 5.27 4.09 0.11", "Co 6.65 8.02 0.11", "Si 2.66 1.30 0.12", "Si 0.00 1.26 0.16", "Si -0.03 3.82 0.20", "Si 2.66 3.84 0.20", "Si 5.32 1.40 0.32", "Co 3.96 8.11 0.35", "Co -1.31 8.12 0.35", "Si 7.95 1.38 0.37", "Co -1.19 5.62 0.96", "Co 3.83 5.64 0.96", "Si 5.42 9.69 1.39", "Si 2.52 9.66 1.41", "Si 7.87 9.66 1.41", "Si 0.16 9.59 1.43", "Co 6.63 3.02 1.52", "Co 1.33 2.64 1.56", "Si 5.35 7.09 1.95", "Si 7.93 7.08 1.95", "Si 2.57 7.16 2.02", "Si 0.07 7.13 2.03", "Co 9.33 0.44 2.06", "Co 3.95 0.46 2.06", "Si 5.26 4.59 2.58", "Si 8.02 4.58 2.59", "Si 2.63 4.48 2.62", "Si 0.03 4.48 2.62", "Co 4.00 8.80 2.85", "Co -1.34 8.76 2.86", "Si 7.97 2.01 3.13", "Si 5.32 2.01 3.14", "Si -0.05 1.97 3.25", "Si 2.70 1.97 3.26", "Co 6.63 6.15 3.53", "Co 1.33 6.12 3.57", "Si 2.64 10.44 3.84", "Si 5.33 10.43 3.84", "Si 0.00 10.41 3.85", "Si 7.96 10.40 3.85", "Co 9.28 3.59 4.20", "Co 4.00 3.59 4.20", "Si 5.31 7.79 4.51", "Si 2.68 7.78 4.52", "Si 7.97 7.79 4.52", "Si -0.02 7.78 4.53", "Co 6.65 1.05 4.75", "Co 1.32 1.02 4.82", "Si -0.03 5.21 5.18", "Si 2.69 5.21 5.18", "Si 7.95 5.20 5.19", "Si 5.33 5.20 5.19", "Co 1.33 9.43 5.42", "Co 6.63 9.43 5.43", "Si -0.02 2.63 5.81", "Si 2.67 2.63 5.81", "Si 5.33 2.63 5.82", "Si 7.96 2.64 5.82", "Co 4.01 6.83 6.13", "Co -1.36 6.83 6.14", "Si 5.33 0.08 6.41", "Si 2.67 0.07 6.42", "Si 7.96 0.09 6.42", "Si 10.61 0.08 6.43", "Co 1.33 4.24 6.75", "Co 6.64 4.25 6.85", "Si -0.02 8.48 7.04", "Si 2.67 8.47 7.04", "Si 7.97 8.48 7.07", "Si 5.33 8.47 7.07", "Co 9.29 1.67 7.44", "Co 3.99 1.65 7.45", "Si 2.66 5.86 7.70", "Si 0.00 5.85 7.71", "Si 8.01 5.84 7.77", "Si 5.28 5.84 7.78", "Co 3.99 10.08 8.05", "Co -1.34 10.13 8.05", "Si 2.65 3.28 8.34", "Si 0.00 3.28 8.35", "Si 5.28 3.30 8.44", "Si 8.00 3.30 8.45", "Co 1.32 7.51 8.63", "Co 6.65 7.47 8.67", "Si 8.00 0.67 9.02", "Si 5.28 0.66 9.03", "Si 0.01 0.75 9.03", "Si 2.64 0.74 9.05", "Co 3.86 4.87 9.47", "Co 9.42 4.88 9.48", "Si 0.01 9.14 9.56", "Si 2.63 9.14 9.61", "Si 7.96 9.11 9.65", "Si 5.34 9.11 9.66", "Co 6.62 2.25 10.02", "Co 1.35 2.45 10.07", "Si 2.69 6.65 10.17", "Si -0.02 6.65 10.18", "Si 5.30 6.53 10.24", "Si 8.00 6.55 10.24", "Co 6.68 10.65 10.79", "Co 1.26 10.55 10.91", "Si 8.01 3.89 11.04", "Si 5.28 3.90 11.05", "Co 3.93 8.29 11.28", "Co -1.24 8.34 11.30", "Si -0.13 1.46 11.43", "Si 2.78 1.44 11.44", "Si 5.26 1.34 11.50", "Si 8.00 1.36 11.51", "Si 2.81 4.42 11.53", "Si -0.16 4.43 11.53", "Co 6.66 5.54 11.80", "Si -0.03 6.89 12.57", "Si 2.70 6.87 12.57", "Co 1.32 2.93 12.57", "Si 5.32 9.66 12.58", "Si 7.98 9.70 12.62", "Si 8.00 7.14 12.66", "Si 5.31 7.12 12.66", "Si 2.65 9.55 12.78", "Co 4.01 2.84 12.81", "Co 9.28 2.84 12.81", "Si 0.03 9.58 12.83", "Co 9.16 5.33 13.42", "Co 4.15 5.31 13.42", "Si 2.55 1.27 13.85", "Si 5.45 1.30 13.87", "Si 0.10 1.30 13.87", "Si 7.81 1.37 13.89", "Co 1.34 7.94 13.98", "Co 6.64 8.32 14.02", "Si 2.62 3.87 14.41", "Si 0.05 3.88 14.41", "Si 5.40 3.79 14.48", "Si 7.91 3.83 14.49", "Co -1.35 10.52 14.52", "Co 4.02 10.50 14.52", "Si 2.72 6.37 15.04", "Si -0.04 6.37 15.05", "Si 5.34 6.48 15.08", "Si 7.95 6.48 15.08", "Co 3.98 2.15 15.31", "Co 9.32 2.20 15.32", "Si 0.00 8.94 15.59", "Si 2.66 8.95 15.60", "Si 8.02 8.99 15.72", "Si 5.27 8.99 15.72", "Co 1.34 4.81 15.99", "Co 6.64 4.84 16.03", "Si 5.33 0.52 16.30", "Si 2.64 0.53 16.30", "Si 7.97 0.55 16.31", "Si 0.01 0.56 16.32", "Co -1.31 7.37 16.66", "Co 3.97 7.37 16.66", "Si 2.67 3.16 16.97", "Si 0.01 3.17 16.98", "Si 5.29 3.18 16.98", "Si 7.99 3.18 16.99", "Co 1.33 9.91 17.21", "Co 6.65 9.93 17.29", "Si 8.00 5.75 17.64", "Si 5.29 5.75 17.64", "Si 0.02 5.76 17.65", "Si 2.64 5.76 17.65", "Co 6.64 1.53 17.88", "Co 1.34 1.52 17.89", "Si 7.99 8.33 18.27", "Si 5.30 8.33 18.27", "Si 2.65 8.32 18.28", "Si 0.02 8.32 18.28", "Co 3.96 4.13 18.59", "Co 9.33 4.13 18.60", "Si 2.65 10.88 18.87", "Si 5.30 10.89 18.88", "Si 0.01 10.87 18.88", "Si -2.63 10.88 18.89", "Co 6.65 6.71 19.21", "Co 1.33 6.71 19.31", "Si 8.00 2.48 19.50", "Si 5.30 2.49 19.50", "Si 0.01 2.48 19.53", "Si 2.65 2.49 19.53", "Co -1.32 9.29 19.90", "Co 3.98 9.31 19.91", "Si 5.32 5.10 20.16", "Si 7.97 5.11 20.17", "Si -0.04 5.12 20.23", "Si 2.70 5.12 20.24", "Co 3.98 0.88 20.51", "Co 9.31 0.83 20.51", "Si 5.32 7.68 20.80", "Si 7.97 7.68 20.81", "Si 2.69 7.66 20.90", "Si -0.03 7.66 20.91", "Co 6.65 3.45 21.09", "Co 1.32 3.49 21.13", "Si -0.03 10.29 21.48", "Si 2.70 10.30 21.49", "Si 7.97 10.21 21.50", "Si 5.33 10.22 21.51", "Co 4.12 6.09 21.93", "Co -1.45 6.08 21.94", "Si 7.96 1.82 22.02", "Si 5.35 1.81 22.07", "Si 0.01 1.85 22.11", "Si 2.63 1.85 22.12", "Co 1.35 8.70 22.48", "Co 6.63 8.50 22.53", "Si 5.29 4.31 22.63", "Si 8.00 4.31 22.64", "Si 2.67 4.43 22.70", "Si -0.02 4.41 22.71", "Co 1.30 0.31 23.25", "Co 6.72 0.41 23.37", "Si -0.04 7.07 23.50", "Si 2.70 7.05 23.51", "Co 4.04 2.67 23.74", "Co 9.21 2.62 23.76", "Si 8.10 9.50 23.89", "Si 5.19 9.52 23.90", "Si 2.71 9.62 23.97", "Si -0.03 9.60 23.98", "Si 5.16 6.54 23.99", "Si 8.13 6.53 23.99", "Co 1.31 5.42 24.26"]}, "notes_on_the_results": {"doubts": ["So one of another composition may be lower.", "Few or none of the search's random starts led straight to this form, so a lower one may well exist.", "In r²SCAN and RPBE the cleaved cell is spin-polarised."]}, "run_times": ["search for the boundary's low forms, on the learned potential NEP89 (in LAMMPS) and the learned potential PET-MAD, 6 runs: 1,347 to 1,891 s each on 16 vCPUs (AMD EPYC).", "r²SCAN relaxation of the bulk, in our DFT code (3 atoms): 19 s on 16 vCPUs (AMD EPYC).", "r²SCAN relaxation of one form of the boundary, with single points of it and of the perfect crystal, in our DFT code, 3 runs (228 atoms): 633 to 730 s each on 32 vCPUs (AMD EPYC, Intel Xeon).", "r²SCAN relaxation of one form of the boundary, with single points of it and of the perfect crystal, in our DFT code, 3 runs (114 atoms): 445 to 580 s each on 16 vCPUs (AMD EPYC, Intel Xeon).", "r²SCAN single points of the bicrystal and the perfect crystal, in our DFT code, 3 runs (114 to 228 atoms): 498 to 2,140 s each on 32 vCPUs (AMD EPYC, Intel Xeon).", "search for the weakest cut, on the learned potential PET-MAD (228 atoms): 412 s on 16 vCPUs (AMD EPYC).", "r²SCAN relaxation and single point of the cleaved cell, in our DFT code, 2 runs (228 atoms): 10,607 to 12,063 s each on 32 vCPUs (AMD EPYC, Intel Xeon).", "PBEsol relaxation of the bulk, in our DFT code (3 atoms): 15 s on 16 vCPUs (AMD EPYC).", "PBEsol single points of the bicrystal and the perfect crystal, in our DFT code (228 atoms): 519 s on 32 vCPUs (AMD EPYC).", "PBEsol single point of the cleaved cell, in our DFT code (228 atoms): 623 s on 32 vCPUs (AMD EPYC).", "RPBE relaxation of the bulk, in our DFT code (3 atoms): 15 s on 16 vCPUs (AMD EPYC).", "RPBE single points of the bicrystal and the perfect crystal, in our DFT code (228 atoms): 883 s on 32 vCPUs (Intel Xeon).", "RPBE single point of the cleaved cell, in our DFT code (228 atoms): 1,360 s on 32 vCPUs (AMD EPYC)."]}